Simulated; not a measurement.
{"material": "P6₃/mmc Tb(0001) on P4₁2₁2 MgAs₄(100)", "family": "metals on semiconductors and insulators", "design": {"substrate": "MgAs4", "film": "Tb", "fit": 1}, "method": "One abrupt interface between two stoichiometric slabs in vacuum, at 0 K, with the film strained to the substrate. Indices are on the axes of each space group's standard setting. Each crystal was relaxed beforehand in r²SCAN+rVV10 in VASP. The learned potential PET-MAD ranked its faces and endings, and with D3 chose the arrangement, and but for magnetic metals and some other magnets set the film's thinning and inner displacements and each slab's far face, which DFT holds as they are. r²SCAN+rVV10 in our DFT code (PAW, 480 eV, dipole correction) relaxed up to 6 Å on each side of the interface, and the same atoms of each slab alone, for up to three pairs of endings. The values are those of the pair with the highest work of separation less the cost of its two cuts, which is the potential's less what the bare slabs gain in DFT. Band edges are those of the unstrained bulk crystals in HSE06, plus any spin–orbit shift from r²SCAN in VASP, lined up by the atoms' potentials in each slab's middle, and followed to the interface along any field there.", "check_against_measurements": {"summary": "The barriers were compared with published measurements on 249 pairs, whatever face was measured and with a pair's two barriers related by its measured gap, and were 0.45 eV off for electrons and 0.53 for holes (root mean square), with the largest misses on wide gaps. Their differences between two substrates under one metal beat predicting none, though for electrons only narrowly without the gaps of over 5 eV, but those between two metals on one substrate didn't: they were 0.44 eV off against 0.38, though 70% of those measured at 0.2 eV or more had the right sign. The works were compared with those of 62 pairs, mostly from liquid drops on ceramics or glass and then raised by 28% (the median by which the solid metals' calculated surface energies exceed their liquids' measured surface tensions), and were 0.76 J/m² too high on average, most of all on nitrides, SiC and diamond, and their differences were worse than predicting none (1.04 against 0.54 J/m²). The dipole is unchecked. Where two metals' barriers were calculated to differ by 0.65 eV or more, the measured difference was typically a third of that, so a ranking of metals is the calculation's, and may not hold in real contacts. The 25 electron barriers that were calculated at 0.6 eV or less, with 1.5 eV or more for holes, were 0.5 eV too low on average. About a fifth of the library was added after this comparison: most of its magnets, ordered alloys and semimetals, every crystal of over 24 atoms, and those with Pr, Nd or a noble gas. Eleven electron barriers with those metals, seven of them Cr's, were then 0.77 eV off, or 0.43 without Cr on BN, which was 2.2 eV too low. Three more were stopped unfinished.", "properties": {"electron barrier": {"bar": "missed, with an error in a change of substrate of 0.63 eV, against a bar of 0.40 and 1.31 for predicting no change", "least_change_taken_as_resolved": "0.65 eV"}, "hole barrier": {"bar": "missed, with an error in a change of substrate of 0.80 eV, against a bar of 0.40 and 1.71 for predicting no change", "least_change_taken_as_resolved": "0.8 eV"}}, "failed": {"a barrier's change between two metals on one substrate": "an error of 0.44 eV, against a bar of 0.40 and 0.38 for predicting no change", "work of separation": "an error in a change of 1.04 J/m², against a bar of 0.45 and 0.54 for predicting no change"}}, "known_limit": "Against measurements of liquid metals on crystals with a gap, this method's works of separation did worse than predicting no change. They are those of ideal, clean faces, and can be many times the measured ones, above all on diamond, SiC and nitrides. Where our DFT code holds a lanthanide's 4f shell in the core, it uses pslibrary's PAW files with an added f projector. That projector was set by agreement with VASP, so a repeat in VASP isn't wholly independent.", "warnings": ["The 4f electrons of Tb are held in the core, as for a trivalent atom, by pslibrary's PAW files with an added f projector that was set by agreement with VASP.", "Nothing tests how far the two crystals would react in time, or whether this interface could be grown. Other faces, endings or oxygen contents can give very different values."], "caution": "Some of these results are doubtful; see the notes after them.", "substrate": {"formula": "MgAs4", "space_group": "P4_12_12", "lattice_lengths_A": [5.401, 5.401, 15.846], "face": "(100)", "cells_in_the_ending": 1, "outer_planes_before_relaxing": "Mg, As at 0.9 Å, As₂ at 1.5 Å, As at 2.0 Å (the cut goes through a plane of As₃, and leaves it partly filled, with As)", "on_the_relaxed_bare_face": "each element's outermost atom lies at a depth of 0.0 Å for As and 0.2 Å for Mg", "hse06_gap_eV": 1.4, "r2scan_rvv10_gap_without_spin_orbit_coupling_eV": 1.08, "spin_orbit_coupling_included": true, "bare_ionisation_energy_eV": 4.85, "bare_electron_affinity_eV": 3.45}, "film": {"formula": "Tb", "space_group": "P6_3/mmc", "lattice_lengths_A": [3.636, 3.636, 5.632], "face": "(0001)", "cells_in_the_ending": 1, "outer_planes_before_relaxing": "Tb, Tb at 2.8 Å", "note": "The lattice lengths are the unstrained crystal's, and the bare levels the strained film's.", "bare_work_function_eV": 3.35}, "fit": "15 cells of Tb(0001) on 2 of MgAs₄(100), with [11-20] along [010], in 171.1 Å² and 255 atoms; the film is strained by +0.6% and −1.0% in the plane and +0.2% along its normal", "values": {"electron_barrier_eV": 0.68, "hole_barrier_eV": 0.73, "work_of_separation_J_per_m2": 2.24, "shortest_distance_across_A": 2.7, "interface_dipole_eV": -0.78}, "standard_errors": {}, "definitions": {"electron_barrier_eV": "The substrate's conduction edge less the Fermi level.", "hole_barrier_eV": "The Fermi level less the substrate's valence edge.", "work_of_separation_J_per_m2": "The energy to part the interface into two relaxed slabs, with the film still strained.", "shortest_distance_across_A": "The shortest distance between an atom of the substrate and one of the film.", "interface_dipole_eV": "How far joining raises the film's levels against the substrate's, from where a common vacuum level puts them."}, "search": ["the learned potential PET-MAD, with D3's dispersion, relaxed 32 placings of 2 pairs of endings, and has a work of separation of 2.15 J/m² for this one", "MgAs₄ ends, before relaxing and in one cell of its face, in Mg, As at 0.9 Å, As₂ at 1.5 Å, As at 2.0 Å (the cut goes through a plane of As₃, and leaves it partly filled, with As)", "Tb ends, before relaxing and in one cell of its face, in Tb, Tb at 2.8 Å", "the potential has no spin, and was given Y in place of Tb"], "other_endings": [], "bonding": "shortest distance across 2.70 Å (Tb–As, the film's atom first); contacts within 1.17 times their covalent radii and 0.7 Å of both atoms' shortest: Tb–As 21.0 per nm² at 2.70–3.35 Å, Tb–Mg 3.5 per nm² at 3.20–3.51 Å", "structure": {"cell_A": [[-10.801, 0.0, 0.0], [-5.401, -15.846, 0.0], [0.0, 0.0, 51.2]], "symbols": "Mg As As As As Mg As As As As As As As As Mg Mg As As As As As As As As Mg Mg As As As As As As As As Mg Mg As As As As As As As As Mg Mg As As As As As As As As Mg Mg As As As As As As As As Mg Mg As As As As As As As As Mg Mg As As As As As As As As Mg As As As As Mg Mg As As As As Mg As As As As As As As As Mg Mg As As As As As As As As Mg Mg As As As As As As As As Mg Mg As As As As As As As As Mg Mg As As As As As As As As Mg Mg As As As As As As As As Mg Mg As As As As As As As As Mg Mg As As As As As As As As Mg As As As As Mg Tb Tb Tb Tb Tb Tb Tb Tb Tb Tb Tb Tb Tb Tb Tb Tb Tb Tb Tb Tb Tb Tb Tb Tb Tb Tb Tb Tb Tb Tb Tb Tb Tb Tb Tb Tb Tb Tb Tb Tb Tb Tb Tb Tb Tb Tb Tb Tb Tb Tb Tb Tb Tb Tb Tb Tb Tb Tb Tb Tb Tb Tb Tb Tb Tb Tb Tb Tb Tb Tb Tb Tb Tb Tb Tb", "substrate_atoms": 180, "positions_from_the_learned_potential_A": [[-9.09, -4.25, 7.08], [-7.64, -2.04, 6.88], [-10.45, -15.63, 8.12], [-7.94, -6.46, 7.6], [-5.99, -3.36, 8.08], [-9.63, -7.77, 9.14], [-8.38, -0.87, 8.89], [-5.54, -13.68, 9.25], [-7.32, -4.95, 9.43], [-5.91, -9.89, 9.57], [-10.32, -2.04, 9.87], [-8.95, -12.55, 10.11], [-10.73, -5.83, 10.5], [-7.63, -8.68, 10.77], [-6.48, -15.8, 10.86], [-9.12, -3.95, 11.49], [-10.42, -11.1, 11.47], [-8.0, -13.87, 11.91], [-6.34, -7.17, 12.22], [-7.54, -1.96, 12.36], [-8.64, -9.9, 12.61], [-9.86, -15.1, 12.84], [-8.22, -5.94, 13.02], [-5.76, -3.22, 13.43], [-7.03, -11.88, 13.55], [-9.73, -7.92, 14.12], [-8.46, -0.75, 14.24], [-5.52, -13.87, 14.64], [-7.15, -4.71, 14.82], [-5.94, -9.9, 15.06], [-10.26, -1.98, 15.31], [-9.05, -12.63, 15.54], [-10.68, -5.94, 15.72], [-7.74, -8.67, 16.13], [-1.07, 0.0, 16.25], [-9.17, -3.96, 16.82], [-10.44, -11.14, 16.94], [-7.98, -13.86, 17.34], [-6.35, -7.18, 17.52], [-7.56, -1.98, 17.76], [-8.64, -9.9, 18.01], [-9.86, -15.1, 18.24], [-8.22, -5.94, 18.42], [-5.76, -3.22, 18.83], [-7.03, -11.88, 18.95], [-9.73, -7.92, 19.52], [-8.46, -0.75, 19.64], [-5.52, -13.87, 20.05], [-7.15, -4.71, 20.22], [-5.94, -9.9, 20.46], [-10.26, -1.98, 20.71], [-9.05, -12.63, 20.94], [-10.68, -5.94, 21.12], [-7.74, -8.67, 21.53], [-1.07, 0.0, 21.65], [-9.17, -3.96, 22.22], [-10.44, -11.14, 22.34], [-7.98, -13.86, 22.75], [-6.35, -7.18, 22.92], [-7.56, -1.98, 23.16], [-8.64, -9.9, 23.41], [-9.86, -15.1, 23.64], [-8.22, -5.94, 23.82], [-5.76, -3.22, 24.23], [-7.03, -11.88, 24.35], [-9.73, -7.92, 24.92], [-8.46, -0.75, 25.04], [-5.52, -13.87, 25.45], [-7.15, -4.71, 25.62], [-6.07, -9.78, 25.83], [-10.19, -2.04, 26.11], [-8.98, -12.62, 26.13], [-10.75, -6.01, 26.66], [-7.82, -8.45, 27.0], [-0.95, -0.08, 26.98], [-9.04, -4.07, 27.58], [-10.32, -11.05, 27.45], [-7.95, -13.95, 27.95], [-6.42, -7.17, 28.57], [-7.61, -2.07, 28.56], [-8.96, -9.62, 28.83], [-9.86, -15.28, 28.52], [-8.15, -5.84, 30.09], [-5.53, -2.93, 29.35], [-7.29, -11.6, 28.89], [-13.57, -15.38, 31.02], [-6.18, -11.43, 31.17], [-6.12, -4.73, 30.93], [-11.27, -1.5, 31.78], [-6.72, -14.17, 30.66], [-3.69, -4.25, 7.08], [-2.24, -2.04, 6.88], [-15.85, -15.63, 8.12], [-2.54, -6.46, 7.6], [-11.39, -3.36, 8.08], [-4.23, -7.77, 9.14], [-2.98, -0.87, 8.89], [-10.94, -13.68, 9.25], [-1.92, -4.95, 9.43], [-11.31, -9.89, 9.57], [-4.92, -2.04, 9.87], [-14.35, -12.55, 10.11], [-5.33, -5.83, 10.5], [-13.03, -8.68, 10.77], [-11.88, -15.8, 10.86], [-3.72, -3.95, 11.49], [-5.02, -11.1, 11.47], [-13.4, -13.87, 11.91], [-11.74, -7.17, 12.22], [-2.14, -1.96, 12.36], [-14.04, -9.9, 12.61], [-15.26, -15.1, 12.84], [-2.82, -5.94, 13.02], [-11.16, -3.22, 13.43], [-12.44, -11.88, 13.55], [-4.33, -7.92, 14.12], [-3.06, -0.75, 14.24], [-10.92, -13.87, 14.64], [-1.75, -4.71, 14.82], [-11.34, -9.9, 15.06], [-4.86, -1.98, 15.31], [-14.45, -12.63, 15.54], [-5.28, -5.94, 15.72], [-13.14, -8.67, 16.13], [-6.47, 0.0, 16.25], [-3.77, -3.96, 16.82], [-5.04, -11.14, 16.94], [-13.38, -13.86, 17.34], [-11.75, -7.18, 17.52], [-2.16, -1.98, 17.76], [-14.04, -9.9, 18.01], [-15.26, -15.1, 18.24], [-2.82, -5.94, 18.42], [-11.16, -3.22, 18.83], [-12.44, -11.88, 18.95], [-4.33, -7.92, 19.52], [-3.06, -0.75, 19.64], [-10.92, -13.87, 20.05], [-1.75, -4.71, 20.22], [-11.34, -9.9, 20.46], [-4.86, -1.98, 20.71], [-14.45, -12.63, 20.94], [-5.28, -5.94, 21.12], [-13.14, -8.67, 21.53], [-6.47, 0.0, 21.65], [-3.77, -3.96, 22.22], [-5.04, -11.14, 22.34], [-13.38, -13.86, 22.75], [-11.75, -7.18, 22.92], [-2.16, -1.98, 23.16], [-14.04, -9.9, 23.41], [-15.26, -15.1, 23.64], [-2.82, -5.94, 23.82], [-11.16, -3.22, 24.23], [-12.44, -11.88, 24.35], [-4.33, -7.92, 24.92], [-3.06, -0.75, 25.04], [-10.92, -13.87, 25.45], [-1.75, -4.71, 25.62], [-11.45, -9.82, 25.73], [-4.86, -1.99, 26.08], [-14.46, -12.57, 26.26], [-5.37, -5.95, 26.72], [-13.26, -8.7, 26.96], [-6.57, -0.11, 26.97], [-3.66, -3.99, 27.53], [-5.07, -11.08, 27.59], [-13.45, -13.81, 28.11], [-11.87, -7.31, 28.43], [-1.95, -2.11, 28.49], [-3.56, -9.76, 28.96], [-15.28, -14.91, 29.31], [-2.92, -5.96, 29.33], [-11.01, -3.11, 29.85], [-12.38, -11.47, 28.85], [-2.9, -0.5, 30.02], [-11.26, -11.78, 31.15], [-11.88, -5.24, 30.72], [-5.1, -1.52, 31.36], [-11.1, -14.4, 30.56], [-3.05, -6.66, 44.32], [-4.85, -7.72, 41.58], [-3.05, -6.65, 38.72], [-4.84, -7.6, 35.67], [-3.39, -6.48, 32.2], [-4.85, -9.83, 44.32], [-6.65, -10.89, 41.58], [-4.85, -9.82, 38.72], [-6.69, -10.76, 35.99], [-5.05, -9.67, 33.01], [-6.65, -13.0, 44.32], [-8.45, -14.06, 41.58], [-6.65, -12.99, 38.72], [-8.45, -14.14, 36.04], [-6.7, -12.83, 33.52], [-3.05, -0.32, 44.32], [-4.85, -1.38, 41.58], [-3.05, -0.31, 38.72], [-4.77, -1.35, 35.98], [-2.92, -0.29, 32.87], [-4.85, -3.49, 44.32], [-6.65, -4.55, 41.58], [-4.85, -3.48, 38.72], [-6.72, -4.62, 35.99], [-5.08, -3.48, 33.34], [-10.25, -6.66, 44.32], [-12.05, -7.72, 41.58], [-10.25, -6.65, 38.72], [-12.12, -7.63, 35.58], [-10.25, -6.7, 32.5], [-12.05, -9.83, 44.32], [-13.85, -10.89, 41.58], [-12.05, -9.82, 38.72], [-13.91, -10.93, 35.69], [-12.21, -9.82, 32.9], [-13.85, -13.0, 44.32], [-4.85, -14.06, 41.58], [-13.85, -12.99, 38.72], [-4.81, -14.02, 36.12], [-14.33, -12.62, 31.02], [-10.25, -0.32, 44.32], [-1.25, -1.38, 41.58], [-10.25, -0.31, 38.72], [-1.2, -1.37, 35.86], [-15.38, -15.53, 33.23], [-1.25, -3.49, 44.32], [-3.05, -4.55, 41.58], [-1.25, -3.48, 38.72], [-3.04, -4.56, 35.9], [-1.38, -3.69, 33.11], [-6.65, -6.66, 44.32], [-8.45, -7.72, 41.58], [-6.65, -6.65, 38.72], [-8.53, -7.83, 35.62], [-6.91, -6.6, 32.89], [-8.45, -9.83, 44.32], [-10.25, -10.89, 41.58], [-8.45, -9.82, 38.72], [-10.23, -10.83, 35.8], [-8.69, -10.15, 31.85], [-10.25, -13.0, 44.32], [-12.05, -14.06, 41.58], [-10.25, -12.99, 38.72], [-12.1, -14.05, 36.0], [-10.22, -13.02, 33.38], [-6.65, -0.32, 44.32], [-8.45, -1.38, 41.58], [-6.65, -0.31, 38.72], [-8.39, -1.49, 35.82], [-6.57, -0.2, 33.24], [-8.45, -3.49, 44.32], [-10.25, -4.55, 41.58], [-8.45, -3.48, 38.72], [-10.16, -4.67, 35.74], [-8.39, -2.61, 31.22]], "relaxed_positions_A": [[-9.09, -4.25, 7.08], [-7.64, -2.04, 6.88], [-10.45, -15.63, 8.12], [-7.94, -6.46, 7.6], [-5.99, -3.36, 8.08], [-9.63, -7.77, 9.14], [-8.38, -0.87, 8.89], [-5.54, -13.68, 9.25], [-7.32, -4.95, 9.43], [-5.91, -9.89, 9.57], [-10.32, -2.04, 9.87], [-8.95, -12.55, 10.11], [-10.73, -5.83, 10.5], [-7.63, -8.68, 10.77], [-6.48, -15.8, 10.86], [-9.12, -3.95, 11.49], [-10.42, -11.1, 11.47], [-8.0, -13.87, 11.91], [-6.34, -7.17, 12.22], [-7.54, -1.96, 12.36], [-8.64, -9.9, 12.61], [-9.86, -15.1, 12.84], [-8.22, -5.94, 13.02], [-5.76, -3.22, 13.43], [-7.03, -11.88, 13.55], [-9.73, -7.92, 14.12], [-8.46, -0.75, 14.24], [-5.52, -13.87, 14.64], [-7.15, -4.71, 14.82], [-5.94, -9.9, 15.06], [-10.26, -1.98, 15.31], [-9.05, -12.63, 15.54], [-10.68, -5.94, 15.72], [-7.74, -8.67, 16.13], [-1.07, 0.0, 16.25], [-9.17, -3.96, 16.82], [-10.44, -11.14, 16.94], [-7.98, -13.86, 17.34], [-6.35, -7.18, 17.52], [-7.56, -1.98, 17.76], [-8.64, -9.9, 18.01], [-9.86, -15.1, 18.24], [-8.22, -5.94, 18.42], [-5.76, -3.22, 18.83], [-7.03, -11.88, 18.95], [-9.73, -7.92, 19.52], [-8.46, -0.75, 19.64], [-5.52, -13.87, 20.05], [-7.15, -4.71, 20.22], [-5.94, -9.9, 20.46], [-10.26, -1.98, 20.71], [-9.05, -12.63, 20.94], [-10.68, -5.94, 21.12], [-7.74, -8.67, 21.53], [-1.07, 0.0, 21.65], [-9.17, -3.96, 22.22], [-10.44, -11.14, 22.34], [-7.98, -13.86, 22.75], [-6.35, -7.18, 22.92], [-7.56, -1.98, 23.16], [-8.64, -9.9, 23.41], [-9.86, -15.1, 23.64], [-8.22, -5.94, 23.82], [-5.76, -3.22, 24.23], [-7.03, -11.88, 24.35], [-9.73, -7.92, 24.92], [-8.46, -0.75, 25.04], [-5.52, -13.87, 25.45], [-7.15, -4.71, 25.62], [-6.07, -9.81, 25.84], [-10.14, -2.09, 26.14], [-9.01, -12.59, 26.18], [-10.75, -5.99, 26.71], [-7.84, -8.5, 26.97], [-1.01, -0.13, 26.89], [-8.65, -4.8, 28.09], [-10.35, -11.03, 27.54], [-7.98, -13.96, 27.96], [-6.73, -6.84, 28.37], [-7.68, -2.29, 28.49], [-8.93, -9.6, 28.86], [-9.98, -15.12, 28.61], [-8.78, -5.37, 30.92], [-5.66, -3.14, 29.44], [-7.27, -11.59, 28.96], [-13.58, -15.34, 31.15], [-6.31, -11.44, 31.33], [-6.29, -4.8, 31.15], [-11.3, -1.39, 31.68], [-6.66, -14.23, 30.76], [-3.69, -4.25, 7.08], [-2.24, -2.04, 6.88], [-15.85, -15.63, 8.12], [-2.54, -6.46, 7.6], [-11.39, -3.36, 8.08], [-4.23, -7.77, 9.14], [-2.98, -0.87, 8.89], [-10.94, -13.68, 9.25], [-1.92, -4.95, 9.43], [-11.31, -9.89, 9.57], [-4.92, -2.04, 9.87], [-14.35, -12.55, 10.11], [-5.33, -5.83, 10.5], [-13.03, -8.68, 10.77], [-11.88, -15.8, 10.86], [-3.72, -3.95, 11.49], [-5.02, -11.1, 11.47], [-13.4, -13.87, 11.91], [-11.74, -7.17, 12.22], [-2.14, -1.96, 12.36], [-14.04, -9.9, 12.61], [-15.26, -15.1, 12.84], [-2.82, -5.94, 13.02], [-11.16, -3.22, 13.43], [-12.44, -11.88, 13.55], [-4.33, -7.92, 14.12], [-3.06, -0.75, 14.24], [-10.92, -13.87, 14.64], [-1.75, -4.71, 14.82], [-11.34, -9.9, 15.06], [-4.86, -1.98, 15.31], [-14.45, -12.63, 15.54], [-5.28, -5.94, 15.72], [-13.14, -8.67, 16.13], [-6.47, 0.0, 16.25], [-3.77, -3.96, 16.82], [-5.04, -11.14, 16.94], [-13.38, -13.86, 17.34], [-11.75, -7.18, 17.52], [-2.16, -1.98, 17.76], [-14.04, -9.9, 18.01], [-15.26, -15.1, 18.24], [-2.82, -5.94, 18.42], [-11.16, -3.22, 18.83], [-12.44, -11.88, 18.95], [-4.33, -7.92, 19.52], [-3.06, -0.75, 19.64], [-10.92, -13.87, 20.05], [-1.75, -4.71, 20.22], [-11.34, -9.9, 20.46], [-4.86, -1.98, 20.71], [-14.45, -12.63, 20.94], [-5.28, -5.94, 21.12], [-13.14, -8.67, 21.53], [-6.47, 0.0, 21.65], [-3.77, -3.96, 22.22], [-5.04, -11.14, 22.34], [-13.38, -13.86, 22.75], [-11.75, -7.18, 22.92], [-2.16, -1.98, 23.16], [-14.04, -9.9, 23.41], [-15.26, -15.1, 23.64], [-2.82, -5.94, 23.82], [-11.16, -3.22, 24.23], [-12.44, -11.88, 24.35], [-4.33, -7.92, 24.92], [-3.06, -0.75, 25.04], [-10.92, -13.87, 25.45], [-1.75, -4.71, 25.62], [-11.48, -9.82, 25.79], [-4.85, -2.0, 26.1], [-14.45, -12.6, 26.3], [-5.33, -5.99, 26.58], [-13.29, -8.69, 27.02], [-6.57, -0.16, 26.99], [-3.72, -4.05, 27.56], [-5.07, -11.08, 27.62], [-13.38, -13.81, 28.12], [-11.88, -7.3, 28.45], [-2.09, -2.07, 28.5], [-3.6, -9.74, 28.98], [-15.18, -14.79, 29.41], [-2.91, -5.97, 29.43], [-11.15, -3.01, 29.89], [-12.41, -11.46, 28.97], [-3.14, -0.54, 30.05], [-11.36, -11.66, 31.33], [-11.99, -5.18, 30.92], [-5.15, -1.59, 31.38], [-11.07, -14.25, 30.74], [-3.15, -6.76, 44.33], [-4.95, -7.83, 41.59], [-3.14, -6.75, 38.73], [-4.89, -7.67, 35.78], [-3.47, -6.43, 32.37], [-4.95, -9.93, 44.33], [-6.75, -11.0, 41.59], [-4.94, -9.92, 38.73], [-6.83, -10.85, 36.09], [-5.28, -9.64, 33.21], [-6.75, -13.1, 44.33], [-8.55, -14.17, 41.59], [-6.74, -13.09, 38.73], [-8.56, -14.27, 36.06], [-6.72, -12.93, 33.71], [-3.15, -0.42, 44.33], [-4.95, -1.49, 41.59], [-3.14, -0.41, 38.73], [-4.81, -1.41, 36.07], [-3.0, -0.25, 32.9], [-4.95, -3.59, 44.33], [-6.75, -4.66, 41.59], [-4.94, -3.58, 38.73], [-6.76, -4.69, 36.15], [-5.19, -3.4, 33.51], [-10.35, -6.76, 44.33], [-12.15, -7.83, 41.59], [-10.34, -6.75, 38.73], [-12.24, -7.74, 35.84], [-10.45, -6.7, 32.85], [-12.15, -9.93, 44.33], [-13.95, -11.0, 41.59], [-12.14, -9.92, 38.73], [-14.08, -11.16, 35.62], [-12.41, -9.75, 33.09], [-13.95, -13.1, 44.33], [-4.95, -14.17, 41.59], [-13.94, -13.09, 38.73], [-4.89, -14.14, 36.25], [-14.4, -12.6, 31.32], [-10.35, -0.42, 44.33], [-1.35, -1.49, 41.59], [-10.34, -0.41, 38.73], [-1.3, -1.42, 35.98], [-15.41, -15.59, 33.4], [-1.35, -3.59, 44.33], [-3.15, -4.66, 41.59], [-1.34, -3.58, 38.73], [-3.11, -4.7, 35.87], [-1.32, -3.53, 33.23], [-6.75, -6.76, 44.33], [-8.55, -7.83, 41.59], [-6.74, -6.75, 38.73], [-8.6, -8.0, 35.66], [-7.08, -6.48, 33.18], [-8.55, -9.93, 44.33], [-10.35, -11.0, 41.59], [-8.54, -9.92, 38.73], [-10.37, -10.88, 35.92], [-8.82, -10.15, 32.07], [-10.35, -13.1, 44.33], [-12.15, -14.17, 41.59], [-10.34, -13.09, 38.73], [-12.27, -14.15, 36.12], [-10.36, -13.02, 33.6], [-6.75, -0.42, 44.33], [-8.55, -1.49, 41.59], [-6.74, -0.41, 38.73], [-8.43, -1.7, 35.73], [-6.55, -0.14, 33.36], [-8.55, -3.59, 44.33], [-10.35, -4.66, 41.59], [-8.54, -3.58, 38.73], [-10.2, -4.79, 35.89], [-8.37, -2.52, 31.23]], "largest_force_eV_per_A": 0.067}, "notes_on_the_results": {"warnings": ["MgAs₄'s bare levels, and so the dipole, are those of its partly filled plane, and may be far from a real surface's. So may the line-up, where the crystals hardly bond.", "The joined cell has rearranged, moving an atom of As in MgAs₄ by 2.6 Å and an atom of Tb in Tb by 2.1 Å, and another search could end elsewhere.", "The crystals have begun to react or mix, and the values include that. These atoms have lost at least half of their shortest bonds to their own crystal, and are bonded to the other: 1 As of MgAs₄ (from As to Tb), 1 As of MgAs₄ (from Mg to Tb) and 1 Tb of Tb (from Tb to As)."]}, "run_times": ["structure search with the learned potential PET-MAD and D3 (255 atoms): 576 s on 16 vCPUs (Intel Xeon).", "r²SCAN+rVV10 potentials and edges of a bulk crystal in our DFT code (20 atoms): 9 s on 16 vCPUs (AMD EPYC).", "HSE06 band edges of a bulk crystal in our DFT code (20 atoms): 27 s on 16 vCPUs (AMD EPYC).", "r²SCAN+rVV10 relaxation of a slab in our DFT code (255 atoms): 1,595 s on 60 vCPUs (AMD EPYC).", "r²SCAN+rVV10 single point of a slab in our DFT code (255 atoms): 574 s on 60 vCPUs (AMD EPYC).", "r²SCAN+rVV10 relaxation of a slab in our DFT code, 2 runs (75 to 180 atoms): 98 to 381 s each on 16 vCPUs (Intel Xeon).", "r²SCAN+rVV10 single point of a slab in our DFT code, 2 runs (75 to 180 atoms): 161 to 489 s each on 16 vCPUs (Intel Xeon).", "r²SCAN+rVV10 relaxation of a slab in our DFT code, with no result as it stopped with an error, 2 runs: 478 to 1,324 s each on 16 vCPUs (Intel Xeon)."]}